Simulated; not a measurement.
{"formula": "Ra2MgAs2", "space_group": "Ibam", "property": "effective masses", "method": {"name": "r²SCAN+rVV10 without spin–orbit coupling or phonons, as the bare bands' conductivity masses, averaged over each edge's carriers at 300 K", "program": "The DFT code and BoltzTraP2 26.3.1", "known_error": "In our tests against HSE06 with spin–orbit coupling, r²SCAN's mean masses were 8% off for the electrons of 12 semiconductors and 13% off for the holes of nine, which were mostly too light."}, "notes": ["A carrier's mass is the harmonic mean over directions.", "The distance to the next band is the least at one k-point, among the states within 0.1 eV of the edge.", "Coordinates of k are in the reciprocal axes of the conventional cell.", "The remaining notes are on the crystal's structure and ground state.", "Nearly all the compounds of Ra from which the hull is built are copies of like elements' compounds, so a missing competing phase is likelier than usual."], "caution": "The crystal's structure or ground state is in some doubt; see the notes after the results.", "values": {"electron_mass_mₑ": 0.41, "electron_masses_by_direction_mₑ": {"along c": 0.23, "along b": 0.58, "along a": 0.74}, "electron_density_of_states_mass_mₑ": 0.45, "effective_density_of_conduction_states_at_300_K_per_cm3": 7.5e+18, "conduction_bottom_at": "zone-boundary point k = (0, 1, 0)", "distance_to_the_next_conduction_band_eV": 0.19, "hole_mass_mₑ": 0.5, "hole_masses_by_direction_mₑ": {"along c": 0.31, "along b": 0.56, "along a": 1.0}, "hole_density_of_states_mass_mₑ": 0.61, "effective_density_of_valence_states_at_300_K_per_cm3": 1.2e+19, "valence_top_at": "zone-boundary point k = (0, 1, 0)", "distance_to_the_next_valence_band_eV": 0.15}, "structure": {"cell": {"a": 7.274, "b": 13.795, "c": 6.738}, "sites": [["Ra", "8j", 0.1769, 0.3565, 0], ["Mg", "4a", 0, 0, 0.25], ["As", "8j", 0.2051, 0.1073, 0]], "relaxed_in": "r²SCAN+rVV10", "starting_structure": "a guess, made by putting other elements into another crystal's structure, with its cell estimated from like compounds, by learned potentials and a fit to DFT's volumes"}, "ground_state": {"method": "r²SCAN+rVV10", "program": "dft", "energy_above_hull_meV_per_atom": 0, "magnetic_order": "none"}, "notes_on_the_results": {"notes": ["The remaining notes are on the crystal's structure and ground state.", "At its size, the gap in r²SCAN+rVV10 is typically 20 to 40% too narrow, by our tests, and can be under half the real one."]}, "run_times": {"this_property": ["r²SCAN+rVV10 single point with band energies (10 atoms, 32 k-points, bands at 32 k-points): 25 s on 4 vCPUs (AMD EPYC).", "r²SCAN+rVV10 single point with band energies, 5 runs (10 atoms, 32 k-points): from 18 s (bands at 250 k-points) to 49 s (bands at 172 k-points) on 16 vCPUs, summing to 3.0 min.", "BoltzTraP2, band interpolation and Boltzmann transport (10 atoms, 5 bands, 515 irreducible k-points): 9 s on 4 vCPUs (Intel Xeon).", "Together these used 50 vCPU-minutes."]}}